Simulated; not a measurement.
{"formula": "Sr3Pd16O32", "space_group": "P-1", "property": "orbital make-up of the electronic states", "method": {"name": "r²SCAN, with Löwdin's projections of the states", "program": "our DFT code", "known_error": "In our tests on 61 crystals, our DFT code and VASP agreed within 0.05 eV on a centre and 1 point on a share nine times in ten, but another choice of orbitals often changes a share by 10 to 60% of itself, and typically moves a centre by 0.1 eV, or by 0.3 for an early metal's d and 0.7 for a metal's p."}, "notes": ["Our DFT code projects the states on free atoms' orbitals, made orthogonal by Löwdin's method, and our own script averages over energy, so counts and shares are approximate.", "A shell's centre is the mean energy of the middle 80% of its filled states, over all its element's atoms, and its marks are the means around their 10% and 90% points. Its count includes its share of the bonds, so a formally empty shell has one too.", "What a shell has below the lowest energy that is counted, as in the 2s bands of N, O and F, is left out, so its count can be short.", "Energies are from the Fermi level, and states are counted down to −12 eV. A shell may have gaps between its marks, so its centre is a mean and needn't be a level. Weight in a distant band can pull a mark far out, and the centre too.", "Densities of states are of both spins, and are converged to about 5%, except beside narrow peaks and in dips. Those at the Fermi level are averaged over about 0.1 eV, so beside a steep edge they take in its tail.", "The rest of the states lies in shells that aren't named, such as most elements' outer s, or in no orbital, as between the atoms. Most metals' empty p shells aren't projected on, so their neighbours' counts and shares take in part of that weight.", "The empty d shell of Sr is projected on for the shares, and not for the counts.", "The d shell of Sr is wide enough to take in part of the neighbours' states, so its weight at the Fermi level can be too high.", "The remaining notes are on the crystal's structure and ground state.", "Without a U, r²SCAN can turn an insulating oxide or halide with moments into a metal.", "r²SCAN can give a metal moments that are too large, or that the real one lacks, and can choose the wrong order."], "caution": "The crystal's structure or ground state is in some doubt; see the notes after the results.", "structure": {"cell": {"a": 8.293, "b": 8.586, "c": 9.901, "alpha": 68.08, "beta": 70.86, "gamma": 75.63}, "sites": [["Sr", "1a", 0, 0, 0], ["Sr", "2i", 0.3148, 0.3088, 0.6862], ["Pd", "2i", 0.0564, 0.7739, 0.759], ["Pd", "2i", 0.1223, 0.7991, 0.3834], ["Pd", "2i", 0.1277, 0.4541, 0.3652], ["Pd", "2i", 0.1888, 0.4712, 0.9945], ["Pd", "2i", 0.3105, 0.0257, 0.5095], ["Pd", "2i", 0.376, 0.05, 0.1305], ["Pd", "2i", 0.3735, 0.7035, 0.1169], ["Pd", "2i", 0.4356, 0.7187, 0.7446], ["O", "2i", 0.0123, 0.3308, 0.0074], ["O", "2i", 0.1211, 0.0302, 0.219], ["O", "2i", 0.1146, 0.7088, 0.2215], ["O", "2i", 0.1267, 0.3555, 0.2157], ["O", "2i", 0.1298, 0.5476, 0.5246], ["O", "2i", 0.1338, 0.8845, 0.5375], ["O", "2i", 0.1342, 0.2236, 0.5288], ["O", "2i", 0.2299, 0.9108, 0.749], ["O", "2i", 0.2516, 0.5731, 0.7664], ["O", "2i", 0.3719, 0.2785, 0.967], ["O", "2i", 0.3613, 0.6107, 0.9671], ["O", "2i", 0.3595, 0.9529, 0.9752], ["O", "2i", 0.3845, 0.8038, 0.2699], ["O", "2i", 0.381, 0.4747, 0.2782], ["O", "2i", 0.4096, 0.1198, 0.2855], ["O", "2i", 0.493, 0.1713, 0.4859]], "relaxed_in": "r²SCAN", "starting_structure": "a guess, made by putting other elements into another crystal's structure, and relaxing or resizing it with learned potentials"}, "values": {"filled_shells": {"Pd 4d": {"electrons_per_atom": 8.0, "centre_eV": -4.57, "lower_mark_eV": -7.5, "upper_mark_eV": -1.9}, "O 2p": {"electrons_per_atom": 4.9, "centre_eV": -4.6, "lower_mark_eV": -7.4, "upper_mark_eV": -1.8}}, "states_at_the_fermi_level_per_eV_per_atom": 0.28, "mean_states_per_eV_per_atom_in_ranges_from_the_fermi_level": {"−1.5 to 0 eV": 0.23, "−0.3 to 0 eV": 0.27, "0 to 0.3 eV": 0.45, "0 to 1.5 eV": 0.53}, "shares_at_the_fermi_level_percent": {"Pd 4d": 48, "O 2p": 42, "Sr 4d": 1, "the rest": 9}, "states_at_the_fermi_level_per_eV_per_atom_of_its_element": {"Sr 4d": 0.051, "Pd 4d": 0.42, "O 2p": 0.19}}, "ground_state": {"method": "r²SCAN", "program": "our DFT code", "energy_above_hull_meV_per_atom": 15, "magnetic_order": "ferromagnetic", "kind_of_order_is_decided_in_this_method": false}, "notes_on_the_results": {"notes": ["Within 1.5 eV of the Fermi level the density of states, per eV and atom and averaged over about 0.1 eV, is highest (0.82) at the upper end of that range. Unaveraged, it is under 0.002, as in a gap or a very light band, from about −0.83 to −0.58 eV.", "The remaining notes are on the crystal's structure and ground state.", "The magnetic order is undecided, since the lowest states are too close to rank with confidence."]}, "run_times": {"this_property": ["Our DFT code, r²SCAN single point with density of states, 2 runs (51 atoms, 100 k-points, 648-point k-mesh for the density of states, spin-polarised): 35 to 39 min each on 16 vCPUs (Intel Xeon).", "Of these, the runs added for the analysis of the shells (methods run: r²SCAN) used 9.3 vCPU-hours.", "Of these, the runs added for the analysis of the Fermi level (methods run: r²SCAN) used 11 vCPU-hours.", "A calculation may also rest on runs that weren't added for it."]}}